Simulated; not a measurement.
{"formula": "Ti5Mn4", "space_group": "P-3m1", "property": "magnetic ground state among collinear orders", "method": {"name": "r²SCAN", "program": "dft", "known_error": "On metals of V to Ni other than oxides and halides in our tests, it told rightly whether a magnet has a net moment or is an antiferromagnet in 82 of 96, made strong magnets' net moments 14% too large on average, and gave moments to 13 of 22 that have no magnetic order. Its competing phases and elements may have used any of our builds. Put on one zero, their energies agreed within 0.13 meV per atom in nine of ten, but about one magnetic run in fifty ended in another state."}, "notes": ["The moments are spins alone, and a site's is that within a sphere whose radius is about 0.4 of its atom's shortest bond.", "A label such as Ti1 counts that element's sites, in the structure's order.", "Moments that are too large can reverse the polarisation's sign, as they do in iron.", "In our tests r²SCAN made most magnetic metals' net moments too large, a few by over half. A weak moment can be several times too large, and even a large one may not be real.", "r²SCAN's large moments on Mn made several metals' volumes over 5% too large in our tests."], "caution": "Some of these results are doubtful; see the notes after them.", "structure": {"cell": {"a": 4.372, "c": 8.039}, "sites": [["Ti", "1a", 0, 0, 0], ["Ti", "2d", "1/3", "2/3", 0.1986], ["Ti", "2d", "1/3", "2/3", 0.5639], ["Mn", "2c", 0, 0, 0.3286], ["Mn", "2d", "1/3", "2/3", 0.8825]], "relaxed_in": "r²SCAN", "starting_structure": "a guess, made by putting other elements into another crystal's structure, and relaxing or resizing it with learned potentials"}, "values": {"magnetic_order": "ferrimagnetic", "kind_of_order_is_decided_in_this_method": false, "net_moment_μB_per_formula_unit": 3.33, "magnetisation_T": 0.29, "site_moments_μB": {"Ti1": -0.77, "Ti2": -0.84, "Ti3": -1.14, "Mn1": 3.15, "Mn2": 1.93}, "spin_polarisation_at_fermi_level_percent": -70, "list_of_orders": [{"order": "the ground state's order (spins opposed in all of the Mn2–Ti3 pairs at 2.56 Å, all of the Mn1–Ti3 pairs at 2.67 Å, none of the Ti3–Ti3 pairs at 2.73 Å and none of the Mn2–Mn2 pairs at 3.15 Å)", "energy_meV_per_magnetic_atom": 0}, {"order": "spins opposed in all of the Mn2–Ti3 pairs at 2.56 Å, all of the Mn1–Ti3 pairs at 2.67 Å, none of the Ti3–Ti3 pairs at 2.73 Å and all of the Mn2–Mn2 pairs at 3.15 Å", "energy_meV_per_magnetic_atom": 56}, {"order": "spins opposed in all of the Mn2–Ti3 pairs at 2.56 Å, all of the Mn1–Ti3 pairs at 2.67 Å, all of the Ti3–Ti3 pairs at 2.73 Å and all of the Mn2–Mn2 pairs at 3.15 Å (0.4 μB on Ti and 1.0 to 3.0 μB on Mn)", "energy_meV_per_magnetic_atom": 128}]}, "ground_state": {"method": "r²SCAN", "program": "dft", "energy_above_hull_meV_per_atom": 10}, "notes_on_the_results": {"notes": ["By their coarse meshes of k-points, the list's energies can be several meV off.", "The polarisation is averaged over about 0.1 eV, and is negative since it favours the minority spin.", "The magnetic order is undecided, since the lowest states are too close to rank with confidence. One of them has opposed spins and no net moment, and the values are for another.", "This is the lowest state found from 35 collinear starts. The list's distances and energies, per Mn, are from rougher runs with fewer k-points, on one structure close to the final one. With the two compared states relaxed and with the full k-points, this state lies 78 meV per Mn below the state without moments. The list leaves out further states, from +150 up."]}}